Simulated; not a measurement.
{"property": "nucleation of a metal on a surface: a small cluster, flat against heaped", "metal": "Ir", "atoms": 6, "substrate": "Cu(111)", "series": ["Ir clusters on Cu(111), by the number of atoms", "Clusters of 6 atoms on Cu(111), by the metal", "Clusters of 6 Ir atoms, by the substrate"], "slab": "The slab was cut from the bulk crystal, and its lowest 32 atoms are held. Its cell has 64 atoms.", "method": "Plane-wave PAW DFT, with a dipole correction, a 3×3 k-mesh and 0.15 eV of Gaussian smearing, from which the energies are extrapolated to none. r²SCAN+rVV10 (cutoff 570 eV) chose the structures. RPBE (420 eV) and PBEsol (420 eV) relaxed those again wherever they give a value, with no wider search. Each of these has its own lattice constant. In the DFT code each final energy had a search for lower electronic states with collinear spins, which doesn't try every magnetic order. There is no spin–orbit, zero-point or thermal term, and no vibrations were calculated. The free atom is in each method's lowest state, which needn't be the real atom's.", "search": "The learned potentials PET-MAD-S v1.6.0 and PET-OMat-S v1.0.0 (with D3) relaxed 200 random, grown and altered starts, and any that split or came within 4.3 Å of its periodic image was dropped. r²SCAN+rVV10 at 450 eV on a 2×2 k-mesh shifted off Γ began to relax 19 of their low structures, and went on with 5, of which 3 had the full settings. A potential also chose some of the relaxations' steps, but every structure here ends on DFT's own forces (at most 0.06 eV/Å, or 0.08 in the other relaxed methods).", "definitions": "A cluster is heaped if an atom sits on top of others, or stands over 1.2 Å above one and clearly further from the slab, so an upright one counts. Any other is called flat, and can be tilted, puckered or even three-dimensional. Either may be a saddle. One under which a bond of the slab has parted counts apart, as reacted. Reactions, alloying and defects weren't searched for. But for their difference, the energies are of the lower of flat and heaped, and a positive binding is a gain.", "known_errors": "This method missed our own marks against measurements. In r²SCAN+rVV10, dimers' binding on metals had a median error of 47% (0.09 eV; always guessing the measured median gives 34%), too strong in 6 of 14, with the right sign in 10 of 11 changes over 0.1 eV. Lone atoms' binding, nearly all on metals, had a median error of 26% (0.53 eV; always guessing the measured median gives 15%), too strong in 21 of 26, with the right sign in 48 of 62 changes over 0.1 eV. Whether the flat cluster of six is the lower gave the observed wetting in 50 of 59 pairs, and wrongly said 'wets' in 9 and 'does not wet' in 0, while guessing that metals alone are wetted gets 50. No nitride, silica or passivated face was among these. A search of twice the effort from another seed, on 25 random pairs of this sort, ended over 0.1 eV lower for 8 of 129 structures and as much higher for 1 (by at most 1.2 eV, or 11% of that one's binding against free atoms). It found 6 forms that the first hadn't, and missed 3. With a denser mesh (and a metal one layer thicker) or a wider sheet, the binding per atom of 12 clusters of four against free atoms moved by at most 0.09 eV (2%). Heaped less flat moved by at most 0.11 eV (10% of its mean size), but for one case whose new search missed the lowest heap, by 2.0 eV.", "doubts": ["Some of these results are doubtful; see the notes after them."], "energies_eV": {"heaped less flat, for the whole cluster (positive if flat is lower)": {"r²SCAN+rVV10": 1.62, "RPBE": 1.26, "PBEsol": 1.46}, "binding per atom, against lone adatoms": {"r²SCAN+rVV10": 1.8, "RPBE": 1.55, "PBEsol": 1.81}, "binding of the last atom, against a lone adatom": {"r²SCAN+rVV10": 2.83, "RPBE": 2.56, "PBEsol": 2.94}, "energy per atom over the bulk metal": {"r²SCAN+rVV10": 1.59, "RPBE": 1.39, "PBEsol": 1.67}, "binding per atom, against free atoms": {"r²SCAN+rVV10": 5.99, "RPBE": 5.14, "PBEsol": 6.71}, "binding against two clusters, of 4 and 2 atoms": {"r²SCAN+rVV10": 2.99, "RPBE": 2.79, "PBEsol": 3.34}, "binding against two clusters, of 3 and 3 atoms": {"r²SCAN+rVV10": 3.84, "RPBE": 3.23, "PBEsol": 3.9}}, "agreement_on_the_sign": {"heaped less flat, for the whole cluster (positive if flat is lower)": "all 3 methods agree", "binding per atom, against lone adatoms": "all 3 methods agree"}, "structures_in_r²SCAN+rVV10": {"surface_cell_ang": [[10.07, 0.0], [5.04, 8.72]], "flat": {"shape": "planar", "raised_atoms": 0, "distances_between_neighbours_ang": [2.4, 2.4, 2.41, 2.43, 2.43, 2.44, 2.44], "each_atom's_nearest_in_the_slab_ang": ["Cu 2.51, Cu 2.54, Cu 2.55", "Cu 2.50, Cu 2.56, Cu 2.57", "Cu 2.51, Cu 2.55, Cu 2.55", "Cu 2.51, Cu 2.56, Cu 2.58", "Cu 2.50, Cu 2.56, Cu 2.57", "Cu 2.51, Cu 2.56, Cu 2.58"], "heights_over_the_clean_slab's_highest_atom_but_H_ang": [1.99, 2.07, 1.99, 2.08, 2.07, 2.08], "largest_move_of_a_slab_atom_but_H_ang": 0.21, "bader_charge_e": -1.12, "atoms'_Hirshfeld_moments_muB": [0.0, 0.7, 0.0, 0.7, -0.7, -0.7], "moment_of_the_cell_muB": 0.0, "work_function_eV": 5.08, "binding_within_the_cluster_lifted_off_and_frozen_eV": 22.26, "binding_of_that_frozen_cluster_to_the_slab_eV": 13.68, "distance_to_its_periodic_image_ang": 5.2, "atoms_from_its_middle_ang": ["Ir -1.05 0.60 -0.06", "Ir -2.26 -1.51 0.03", "Ir 1.04 -0.60 -0.06", "Ir -0.17 -2.71 0.03", "Ir 0.18 2.71 0.02", "Ir 2.26 1.50 0.03"], "nearest_slab_atoms_ang": ["Cu 1.29 2.21 -2.17", "Cu -1.28 -2.23 -2.17", "Cu 0.00 -0.01 -2.26", "Cu -1.30 2.20 -2.02", "Cu -2.57 0.02 -2.02", "Cu 2.57 -0.03 -2.02", "Cu 1.31 -2.21 -2.02", "Cu -0.01 4.36 -1.92", "Cu 3.79 2.16 -1.91", "Cu -3.79 -2.18 -1.91", "Cu 0.02 -4.37 -1.91"]}, "heaped": {"shape": "three-dimensional", "raised_atoms": 1, "distances_between_neighbours_ang": [2.35, 2.45, 2.46, 2.47, 2.48, 2.51, 2.53, 2.54, 2.55], "each_atom's_nearest_in_the_slab_ang": ["Cu 2.51, Cu 2.52, Cu 2.54", "Cu 2.44, Cu 2.53, Cu 2.63", "Cu 2.57, Cu 2.61, Cu 2.64", "Cu 2.50, Cu 2.51, Cu 2.55", "Cu 2.43, Cu 2.46, Cu 2.51", "Cu 4.19"], "heights_over_the_clean_slab's_highest_atom_but_H_ang": [2.03, 2.01, 2.06, 1.98, 1.99, 3.84], "largest_move_of_a_slab_atom_but_H_ang": 0.19, "bader_charge_e": -0.94, "atoms'_Hirshfeld_moments_muB": [0.7, 0.4, 0.0, 0.4, 0.0, 0.2], "moment_of_the_cell_muB": 1.8, "work_function_eV": 4.68, "binding_within_the_cluster_lifted_off_and_frozen_eV": 21.63, "binding_of_that_frozen_cluster_to_the_slab_eV": 12.69, "distance_to_its_periodic_image_ang": 4.3, "atoms_from_its_middle_ang": ["Ir 0.83 -2.29 -0.29", "Ir 1.95 -0.10 -0.31", "Ir -0.29 1.05 -0.26", "Ir -1.35 -1.18 -0.34", "Ir -1.42 3.11 -0.33", "Ir 0.28 -0.58 1.52"], "nearest_slab_atoms_ang": ["Cu -0.23 2.56 -2.38", "Cu 0.96 0.39 -2.49", "Cu -2.85 2.52 -2.24", "Cu -0.30 -1.90 -2.49", "Cu -1.52 4.73 -2.23", "Cu -2.86 -1.85 -2.23", "Cu 2.30 -1.81 -2.28", "Cu 3.53 0.37 -2.22", "Cu 1.02 -4.02 -2.15", "Cu -1.60 0.34 -2.36", "Cu 2.26 2.51 -2.19", "Cu -1.54 -4.00 -2.18"]}}, "lone_adatom": {"binding_against_the_free_atom_eV": {"r²SCAN+rVV10": 4.19, "RPBE": 3.59, "PBEsol": 4.9}, "in_r²SCAN+rVV10": {"each_atom's_nearest_in_the_slab_ang": ["Cu 2.33, Cu 2.33, Cu 2.56, Cu 2.63"], "heights_over_the_clean_slab's_highest_atom_but_H_ang": [1.73], "largest_move_of_a_slab_atom_but_H_ang": 0.22, "bader_charge_e": -0.43, "atoms'_Hirshfeld_moments_muB": [0.9], "moment_of_the_cell_muB": 1.3, "work_function_eV": 4.74}}, "free_atom's_unpaired_electrons": {"r²SCAN+rVV10": 3.0, "RPBE": 3.0, "PBEsol": 3.0}, "bulk_metal_cohesive_energy_eV": {"r²SCAN+rVV10": 7.58, "RPBE": 6.53, "PBEsol": 8.38}, "clean_slab_in_r²SCAN+rVV10": {"work_function_eV": 4.93}, "other_runs": "Those of the lone adatom, the clean slab and the other references are in this pair's record of two atoms, and each smaller cluster's in its own.", "notes_on_the_results": {"doubts": ["With 4, 5 and 6 Ir a learned potential gave a lower structure that came too near its periodic image, such as an endless chain, so a larger cell may hold a lower and longer shape.", "The program questioned the state or energy of the flat cluster of 5 in r²SCAN+rVV10 (unconfirmed_state)."]}, "run_times": ["search for a cluster's structures on the learned potential PET-MAD-S v1.6.0 (70 atoms): 659 s on 8 vCPUs (AMD EPYC).", "search for a cluster's structures on the learned potential PET-OMat-S v1.0.0 (70 atoms): 421 s on 8 vCPUs (AMD EPYC).", "r²SCAN+rVV10 points of a first look at a cluster (first steps chosen on PET-MAD-S v1.6.0, corrected to them), in the DFT code, 12 runs (70 atoms): 264 to 814 s each on 8 vCPUs (AMD EPYC, Intel Xeon).", "r²SCAN+rVV10 points of a first look at a cluster (first steps chosen on PET-OMat-S v1.0.0, corrected to them), in the DFT code, 7 runs (70 atoms): 263 to 426 s each on 8 vCPUs (AMD EPYC, Intel Xeon).", "r²SCAN+rVV10 points that relax a cluster (first steps chosen on PET-OMat-S v1.0.0, corrected to them), in the DFT code (70 atoms): 1,210 s on 8 vCPUs (AMD EPYC).", "r²SCAN+rVV10 points that relax a cluster, with the search for lower states (first steps chosen on PET-OMat-S v1.0.0, corrected to them), in the DFT code (70 atoms): 4,419 s on 16 vCPUs (Intel Xeon).", "r²SCAN+rVV10 points that relax a cluster, with the search for lower states (first steps chosen on PET-MAD-S v1.6.0, corrected to them), in the DFT code, 2 runs (70 atoms): 2,052 to 2,222 s each on 16 vCPUs (Intel Xeon).", "RPBE points that relax a cluster, with the search for lower states (first steps chosen on PET-OMat-S v1.0.0, corrected to them), in the DFT code (70 atoms): 981 s on 16 vCPUs (Intel Xeon).", "PBEsol points that relax a cluster, with the search for lower states (first steps chosen on PET-OMat-S v1.0.0, corrected to them), in the DFT code (70 atoms): 425 s on 16 vCPUs (Intel Xeon).", "r²SCAN+rVV10 single points of a cluster lifted off its slab, with the search for lower states, in the DFT code, 2 runs (6 atoms): 1,295 to 2,418 s each on 8 vCPUs (Intel Xeon).", "RPBE points that relax a cluster, with the search for lower states (first steps chosen on PET-MAD-S v1.6.0, corrected to them), in the DFT code (70 atoms): 858 s on 16 vCPUs (Intel Xeon).", "PBEsol points that relax a cluster, with the search for lower states (first steps chosen on PET-MAD-S v1.6.0, corrected to them), in the DFT code (70 atoms): 587 s on 16 vCPUs (AMD EPYC)."]}